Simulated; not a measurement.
{"property": "local vibrational modes of a defect", "host": "zinc-blende GaAs", "formula": "GaAs", "defect": "N on a site of As paired with O on a site of As", "symbol": "N_As–O_As", "charge": "+1", "space_group_of_the_host": "F-43m", "series": ["Local modes of N on a site of As paired with another defect, in zinc-blende GaAs", "Local modes of N_As–O_As in zinc-blende GaAs, by charge", "Local modes of N_As–O_As(+1) across hosts"], "method": "Every value is calculated by DFT, and not measured, in the plane-wave PAW program VASP 6.6.1, and is in the meta-GGA r²SCAN unless it's under another method's name. The cell has 64 sites, on the lattice of r²SCAN in our DFT code, with a shifted 2×2×2 k-mesh, a cutoff of 500 eV and the PAW files As_GW, Ga_d_GW, N_GW_new and O_GW_new. Its charge has a uniform background, and its forces no correction for that. Each run began with a rough one in PBEsol, from neutral atoms, whose mismatch in charge can set off a BRMIX warning there. The form and spin that it starts from were the lowest at this charge in HSE06, in a search of many sites, shapes and spins in our DFT code, on an earlier build, in which this charge is stable for some Fermi levels. That leaves out states whose carrier spreads into the host's bands. Such a search misses a lower form in about 4% of cases. r²SCAN relaxed that start, and moved each light atom (N#1 and O#2) by ±0.02 Å along three axes. The other force constants began as the perfect supercell's in r²SCAN, with guessed springs for new bonds. Those that a local mode needs were then calculated, by further moves along it, until at least 95% of it lay along calculated moves. That analysis is by our own code. To compare methods, r²SCAN, the screened hybrid HSE06 and the GGAs PBEsol and RPBE were each set to relax the defect in a cell of 64 sites with one k-point, and to move it there along the highest of those modes, up to three (only the highest of a degenerate set), allowing for a small change in their shape. All keep that one lattice. Each method's own would change its values. There is no dispersion term, spin–orbit coupling, temperature or zero-point expansion of the lattice.", "lab_check": "For modes of heavier atoms, r²SCAN passed a check against 45 measured lines in semiconductors, with none in an oxide. It found no mode for one. Its harmonic values of the rest were 2.0% off on average and 9% at worst, and its changes between defects in one host were 8% off, with the right sign in 269 of the 270 that were over 3%. HSE06 was about 2% off, and PBEsol and RPBE 3 to 4% too low. Over both H and heavier atoms, 45 isotope shifts were 4.6% off. Most of the measured lines were read in abstracts, reviews and tables, and no mode in a gap of the host's bands was among them.", "known_error": "No larger cell was tried in this host. In silicon, a cell of this size with this k-mesh mostly gave wavenumbers up to 3% lower than one of 216 sites, and another structure for H beside Pt or Ag. Harder PAW files at 950 eV changed 115 defects' modes by 0.5% on average and 7% at most. Moving every atom changed three defects' by at most 0.2%. A mode near a band's edge can count as local in one cell and not in another, and one can be missed if it's weakly localised, above all in a gap, or if it lies mostly on a displaced neighbour. Under 1,000 cm⁻¹ HSE06's values, which come from its forces, are now and then rough. ", "definitions": "A local mode here lies outside the perfect crystal's phonon bands (over 1% above their top, or in a gap and 2.5% clear of them), and has at least 30% of its kinetic energy on the light atoms and their neighbours. The defect's other atoms may have modes of their own, which are given apart, and only where they were calculated and lie over 2% above the bands. The point group is that of the atoms within about 3 Å of the defect, to 0.05 Å. Modes that it makes degenerate are given as one, at their mean, since the cell's shape and its k-points can split them, and can lower the point group too. Wavenumbers are harmonic unless they're called anharmonic, and are for each element's commonest isotope. Whether a mode shows in infrared absorption or Raman scattering isn't calculated. A light atom's force constants and own wavenumbers are with every other atom held, along its three principal axes, and aren't lines of a spectrum. Its quartiles are those of the wavenumbers among which its kinetic energy along that axis is shared once all atoms move. Inside the host's bands these are rough, since they rest mostly on the perfect crystal's force constants, and are no sharp lines. A small v is a vacancy.", "notes": ["HSE06 has no value for a mode that may mix strongly with others in that method, or that it found unstable.", "RPBE has no value for a mode that may mix strongly with others in that method, or that it found unstable."], "structure_in_r²SCAN": {"shape": "One N lies on a 4-fold site of As, with 4 Ga at 1.97 to 2.12 Å. One O lies 0.54 Å from a 4-fold site of As, with 3 Ga at 2.01 to 2.02 Å. Those two atoms are 4.58 Å apart.", "point_group": "Cs", "atoms_Å": {"N#1": "0.000 0.000 0.000", "O#2": "3.229 -3.228 -0.327", "Ga#3": "0.971 -0.970 1.415", "Ga#4": "4.238 -4.237 1.091", "Ga#5": "4.212 -1.780 -1.332", "Ga#6": "1.781 -4.212 -1.332", "Ga#7": "1.274 1.149 -1.219", "Ga#8": "-1.149 -1.274 -1.219", "Ga#9": "-1.236 1.236 1.194"}, "largest_force_left_eV/Å": 0.007}, "electrons_in_r²SCAN": {"net_spin_μB": 0, "least_gap_within_one_spin_at_the_k_point_eV": 1.13, "energies_of_other_net_spins_above_it_unrelaxed_with_64_sites_and_one_k_point_eV": {"2 μB": 1.33}}, "top_of_the_host's_phonon_bands_in_r²SCAN": "285 cm⁻¹, from the force constants of a perfect cell of 216 sites. Those lack the long-range field of the longest longitudinal optical waves, which may lie higher, or in a gap. Without that field a gap among the optical bands can also close, and a mode in it then isn't listed.", "local_modes": [{"r²SCAN_wavenumber_cm⁻¹": 527, "degeneracy": 1, "lies": "85% above the host's phonon bands", "motion": "It mainly stretches Ga#3–N#1.", "shares_of_its_kinetic_energy": {"N#1": 0.92, "Ga#3": 0.07}, "moves_for_a_longest_of_1": {"N#1": "-0.42 0.42 -0.81", "Ga#3": "0.06 -0.06 0.09"}, "changes_of_bonds_with_those_moves": {"N#1–Ga#3": 1.12, "N#1–Ga#7": -0.46, "N#1–Ga#8": -0.46}, "direction_of_N#1's_move": "19° from a ⟨111⟩ direction", "isotopes_in_r²SCAN": [{"change": "¹⁵N in place of ¹⁴N at N#1", "wavenumber_cm⁻¹": 511, "shift_cm⁻¹": -16.3}], "by_method_with_64_sites_and_one_k_point_cm⁻¹": {"r²SCAN": 515, "HSE06": 527, "PBEsol": 497, "RPBE": 493}, "methods'_range_as_%_of_their_mean": 6.7}, {"r²SCAN_wavenumber_cm⁻¹": 434, "degeneracy": 1, "lies": "52% above the host's phonon bands", "shares_of_its_kinetic_energy": {"N#1": 0.94}, "moves_for_a_longest_of_1": {"N#1": "-0.71 -0.71 0.00", "Ga#7": "0.04 0.04 -0.01", "Ga#8": "0.04 0.04 0.01"}, "changes_of_bonds_with_those_moves": {"N#1–Ga#7": 0.86, "N#1–Ga#8": -0.86}, "direction_of_N#1's_move": "0° from a ⟨110⟩ direction", "isotopes_in_r²SCAN": [{"change": "¹⁵N in place of ¹⁴N at N#1", "wavenumber_cm⁻¹": 421, "shift_cm⁻¹": -13.8}], "by_method_with_64_sites_and_one_k_point_cm⁻¹": {"r²SCAN": 437, "HSE06": 445, "PBEsol": 427, "RPBE": 436}, "methods'_range_as_%_of_their_mean": 4.1}, {"r²SCAN_wavenumber_cm⁻¹": 412, "degeneracy": 1, "lies": "44% above the host's phonon bands", "motion": "It's shared by N#1 and O#2.", "shares_of_its_kinetic_energy": {"O#2": 0.56, "N#1": 0.36}, "moves_for_a_longest_of_1": {"N#1": "0.49 -0.50 -0.51", "O#2": "-0.39 0.44 -0.81", "Ga#4": "0.04 -0.04 0.06", "Ga#5": "0.02 -0.03 0.05", "Ga#6": "0.03 -0.02 0.05", "Ga#9": "-0.03 0.03 0.02"}, "changes_of_bonds_with_those_moves": {"N#1–Ga#3": -0.14, "N#1–Ga#7": -0.34, "N#1–Ga#8": -0.35, "N#1–Ga#9": 0.92, "O#2–Ga#4": 1.07, "O#2–Ga#5": -0.57, "O#2–Ga#6": -0.51}, "direction_of_O#2's_move": "19° from a ⟨111⟩ direction", "isotopes_in_r²SCAN": [{"change": "¹⁵N in place of ¹⁴N at N#1", "wavenumber_cm⁻¹": 410, "shift_cm⁻¹": -2.6}, {"change": "¹⁸O in place of ¹⁶O at O#2", "wavenumber_cm⁻¹": 407, "shift_cm⁻¹": -5.1}], "by_method_with_64_sites_and_one_k_point_cm⁻¹": {"r²SCAN": 415, "PBEsol": 406}, "methods'_range_as_%_of_their_mean": 2.2}, {"r²SCAN_wavenumber_cm⁻¹": 402, "degeneracy": 1, "lies": "41% above the host's phonon bands", "motion": "It's shared by N#1 and O#2.", "shares_of_its_kinetic_energy": {"N#1": 0.56, "O#2": 0.39}, "moves_for_a_longest_of_1": {"N#1": "0.57 -0.56 -0.60", "O#2": "0.13 -0.46 0.62", "Ga#4": "-0.02 0.04 -0.05", "Ga#5": "0.01 0.04 -0.04", "Ga#9": "-0.04 0.04 0.03"}, "changes_of_bonds_with_those_moves": {"N#1–Ga#3": -0.14, "N#1–Ga#7": -0.41, "N#1–Ga#8": -0.4, "N#1–Ga#9": 1.06, "O#2–Ga#4": -0.79, "O#2–Ga#5": 0.63, "O#2–Ga#6": 0.19}, "direction_of_N#1's_move": "2° from a ⟨111⟩ direction", "isotopes_in_r²SCAN": [{"change": "¹⁵N in place of ¹⁴N at N#1", "wavenumber_cm⁻¹": 391, "shift_cm⁻¹": -10.4}, {"change": "¹⁸O in place of ¹⁶O at O#2", "wavenumber_cm⁻¹": 385, "shift_cm⁻¹": -16.5}]}, {"r²SCAN_wavenumber_cm⁻¹": 400, "degeneracy": 1, "lies": "40% above the host's phonon bands", "shares_of_its_kinetic_energy": {"O#2": 0.9, "Ga#6": 0.03, "Ga#5": 0.02}, "moves_for_a_longest_of_1": {"N#1": "0.07 -0.10 -0.09", "O#2": "0.76 0.64 0.12", "Ga#4": "-0.04 -0.03 -0.01", "Ga#5": "-0.05 -0.05 0.01", "Ga#6": "-0.06 -0.05 -0.02"}, "changes_of_bonds_with_those_moves": {"N#1–Ga#9": 0.16, "O#2–Ga#4": -0.15, "O#2–Ga#5": -0.84, "O#2–Ga#6": 0.99}, "direction_of_O#2's_move": "8° from a ⟨110⟩ direction", "isotopes_in_r²SCAN": [{"change": "¹⁸O in place of ¹⁶O at O#2", "wavenumber_cm⁻¹": 379, "shift_cm⁻¹": -21.0}]}, {"r²SCAN_wavenumber_cm⁻¹": 288, "degeneracy": 1, "lies": "1% above the host's phonon bands, but so near them that the longest longitudinal optical waves, which the cell lacks, may reach it", "shares_of_its_kinetic_energy": {"O#2": 0.46, "Ga#6": 0.09, "Ga#5": 0.09, "Ga#4": 0.07}, "moves_for_a_longest_of_1": {"O#2": "-0.58 0.58 0.58", "Ga#4": "0.13 -0.14 -0.02", "Ga#5": "0.16 -0.03 -0.14", "Ga#6": "0.03 -0.16 -0.14"}, "changes_of_bonds_with_those_moves": {"O#2–Ga#4": 0.3, "O#2–Ga#5": 0.28, "O#2–Ga#6": 0.28}, "direction_of_O#2's_move": "0° from a ⟨111⟩ direction", "isotopes_in_r²SCAN": [{"change": "¹⁸O in place of ¹⁶O at O#2", "no_value": "It then mixes with other modes, or no longer counts as local."}]}], "light_atoms_in_r²SCAN": [{"atom": "N#1", "neighbours_Å": {"Ga#3": 1.971, "Ga#7": 2.104, "Ga#8": 2.105, "Ga#9": 2.116}, "principal_axes": [{"axis": "-0.41 0.41 -0.81", "force_constant_eV/Å²": 13.2, "own_wavenumber_cm⁻¹": 507, "quartiles_cm⁻¹": [530, 530, 530]}, {"axis": "0.71 0.71 0.00", "force_constant_eV/Å²": 9.24, "own_wavenumber_cm⁻¹": 424, "quartiles_cm⁻¹": [430, 430, 430]}, {"axis": "-0.57 0.58 0.58", "force_constant_eV/Å²": 8.04, "own_wavenumber_cm⁻¹": 395, "quartiles_cm⁻¹": [400, 400, 410]}]}, {"atom": "O#2", "neighbours_Å": {"Ga#4": 2.013, "Ga#5": 2.018, "Ga#6": 2.018}, "principal_axes": [{"axis": "-0.37 0.44 -0.82", "force_constant_eV/Å²": 9.16, "own_wavenumber_cm⁻¹": 395, "quartiles_cm⁻¹": [400, 410, 410]}, {"axis": "0.73 0.68 0.04", "force_constant_eV/Å²": 8.79, "own_wavenumber_cm⁻¹": 387, "quartiles_cm⁻¹": [400, 400, 400]}, {"axis": "0.58 -0.58 -0.57", "force_constant_eV/Å²": 3.74, "own_wavenumber_cm⁻¹": 252, "quartiles_cm⁻¹": [220, 270, 290]}]}], "bonds_by_method_with_64_sites_and_one_k_point_Å": {"N#1–Ga#3": {"r²SCAN": 1.972, "HSE06": 1.965, "PBEsol": 1.971, "RPBE": 1.986}, "mean from O#2 to Ga#4, Ga#5 and Ga#6": {"r²SCAN": 2.016, "HSE06": 2.011, "PBEsol": 2.01, "RPBE": 2.033}}, "host_crystal": {"primitive_cell_Å": ["2.8340 -2.8341 0.0000", "-2.8340 0.0000 -2.8340", "2.8340 2.8341 0.0000"], "supercell_matrices": {"64 sites": [[2, 4, 2], [2, 0, 2], [2, 0, -2]]}}, "run_times": ["r²SCAN relaxation, force constants and local modes, in VASP, in the small cell, on a 2×2×2 k-mesh (64 atoms): 7,254 s on 32 vCPUs (Intel Xeon).", "r²SCAN relaxation and displacements, in VASP, in the small cell (64 atoms): 1,058 s on 16 vCPUs (Intel Xeon).", "HSE06 relaxation and displacements, in VASP, in the small cell (64 atoms): 2,150 s on 32 vCPUs (Intel Xeon).", "PBEsol relaxation and displacements, in VASP, in the small cell (64 atoms): 514 s on 16 vCPUs (Intel Xeon).", "RPBE relaxation and displacements, in VASP, in the small cell (64 atoms): 790 s on 16 vCPUs (Intel Xeon).", "r²SCAN single point at another spin, in VASP, in the small cell (64 atoms): 109 s on 32 vCPUs (Intel Xeon)."]}